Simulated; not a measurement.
{"material": "P-3m1 SrMg₂As₂(0001) on P-4m2 Ga₂AsP(100) [zincblende (110)]", "family": "junctions of semiconductors and insulators", "design": {"substrate": "Ga2AsP", "film": "SrMg2As2", "fit": 1}, "method": "One abrupt interface between two stoichiometric slabs in vacuum, at 0 K, with the film strained to the substrate. Indices are on the axes of each space group's standard setting. Each crystal was relaxed beforehand in r²SCAN+rVV10 in VASP. The learned potential PET-MAD ranked its faces and endings, and with D3 chose the arrangement, and but for magnetic metals and some other magnets set the film's thinning and inner displacements and each slab's far face, which DFT holds as they are. r²SCAN+rVV10 in our DFT code (PAW, 480 eV, dipole correction) relaxed up to 6 Å on each side of the interface, and the same atoms of each slab alone, for up to three pairs of endings. The values are those of the pair with the highest work of separation less the cost of its two cuts, which is the potential's less what the bare slabs gain in DFT. Band edges are those of the unstrained bulk crystals in HSE06, plus any spin–orbit shift from r²SCAN in VASP, lined up by the atoms' potentials in each slab's middle, and followed to the interface along any field there.", "check_against_measurements": {"summary": "The valence offsets were compared with published measurements on 103 pairs, whatever face was measured, and the conduction offsets on 40, many of them derived from measured gaps. They were 0.91 and 0.93 eV off (root mean square). Half of the valence offsets were within 0.38 eV, but 19 missed by over 1 eV, and the worst by 3.9 eV. Sorted afterwards, those with a face that is said to be made neutral by a partly filled plane, or with a warning of a field, did no better than predicting no change, and those with a gap of over 6 eV were about 1.2 eV off. The work and the dipole are unchecked. About a fifth of the library was added after this comparison: most of its magnets, ordered alloys and semimetals, every crystal of over 24 atoms, and those with Pr, Nd or a noble gas.", "properties": {"valence offset": {"bar": "missed, with a mean error in a change of 0.92 eV, against a bar of 0.35 and 1.76 for predicting no change", "least_change_taken_as_resolved": "0.95 eV"}, "conduction offset": {"bar": "missed, with a mean error in a change of 0.70 eV, against a bar of 0.35 and 1.42 for predicting no change", "least_change_taken_as_resolved": "0.95 eV"}}}, "warnings": ["Under this face, Ga₂AsP's ordered cell has planes with unlike shares of As and P, where a random alloy's are alike. So its bare levels and the values belong to this ordering and ending, and needn't be the alloy's.", "Ga₂AsP is a small ordered cell, which stands for a crystal whose mixed atoms are usually disordered. Its gap and band edges may differ from a random one's by a few tenths of an eV.", "Nothing tests how far the two crystals would react in time, or whether this interface could be grown. Other faces, endings or oxygen contents can give very different values."], "substrate": {"formula": "Ga2AsP", "space_group": "P-4m2", "lattice_lengths_A": [3.912, 3.912, 5.561], "face": "(100)", "cells_in_the_ending": 1, "outer_planes_before_relaxing": "GaP, GaAs at 2.0 Å", "on_the_relaxed_bare_face": "each element's outermost atom lies at a depth of 0.0 Å for P, 0.5 Å for Ga and 2.1 Å for As", "hse06_gap_eV": 1.76, "r2scan_rvv10_gap_without_spin_orbit_coupling_eV": 1.45, "spin_orbit_coupling_included": true, "bare_ionisation_energy_eV": 5.4, "bare_electron_affinity_eV": 3.64}, "film": {"formula": "SrMg2As2", "space_group": "P-3m1", "lattice_lengths_A": [4.402, 4.402, 7.389], "face": "(0001)", "cells_in_the_ending": 1, "outer_planes_before_relaxing": "Mg, As at 0.8 Å, Sr at 2.7 Å", "on_the_relaxed_bare_face": "each element's outermost atom lies at a depth of 0.0 Å for Mg, 0.6 Å for As and 2.5 Å for Sr", "note": "The lattice lengths are the unstrained crystal's, and the bare levels the strained film's.", "hse06_gap_eV": 1.86, "r2scan_rvv10_gap_without_spin_orbit_coupling_eV": 1.7, "spin_orbit_coupling_included": true, "bare_ionisation_energy_eV": 4.33, "bare_electron_affinity_eV": 2.48}, "fit": "5 cells of SrMg₂As₂(0001) on 4 of Ga₂AsP(100), with [1-100] along [010], in 87.0 Å² and 171 atoms; the film is strained by +2.6% and +1.1% in the plane and −1.0% along its normal", "values": {"valence_offset_eV": -0.32, "conduction_offset_eV": -0.22, "work_of_separation_J_per_m2": 0.87, "shortest_distance_across_A": 2.46, "interface_dipole_eV": -1.38, "alignment": "staggered (type II), with the lower conduction edge in SrMg₂As₂ and the higher valence edge in Ga₂AsP"}, "standard_errors": {}, "definitions": {"valence_offset_eV": "The film's valence edge less the substrate's.", "conduction_offset_eV": "The film's conduction edge less the substrate's.", "work_of_separation_J_per_m2": "The energy to part the interface into two relaxed slabs, with the film still strained.", "shortest_distance_across_A": "The shortest distance between an atom of the substrate and one of the film.", "interface_dipole_eV": "How far joining raises the film's levels against the substrate's, from where a common vacuum level puts them."}, "search": ["the learned potential PET-MAD, with D3's dispersion, relaxed 32 placings of 2 pairs of endings, and has a work of separation of 0.86 J/m² for this one", "Ga₂AsP ends, before relaxing and in one cell of its face, in GaP, GaAs at 2.0 Å", "SrMg₂As₂ ends, before relaxing and in one cell of its face, in Mg, As at 0.8 Å, Sr at 2.7 Å", "Ga₂AsP's indices are on its ordered cell's axes, and its (100) is the (110) face of its parent zincblende"], "other_endings": ["in the same DFT with Ga₂AsP ending in GaAs, GaP at 2.0 Å, which ranks 0.23 J/m² behind: valence offset −0.03 eV, conduction offset +0.07 eV, dipole −1.08 eV and work of separation 0.64 J/m², with a bare ionisation energy of 5.38 eV for Ga₂AsP and Mg–As nearest across (its joined cell's furthest atom, of Ga, moved 0.61 Å)"], "bonding": "shortest distance across 2.46 Å (Mg–P, the film's atom first); contacts within 1.17 times their covalent radii and 0.7 Å of both atoms' shortest: Mg–P 5.7 per nm² at 2.46–2.89 Å, As–Ga 3.4 per nm² at 2.57–2.67 Å, Mg–Ga 1.1 per nm² at 2.97 Å", "structure": {"cell_A": [[-7.824, 0.0, 0.0], [-3.912, -11.122, 0.0], [0.0, 0.0, 57.6]], "symbols": "Ga As Ga P Ga As Ga P Ga As Ga P Ga As Ga P Ga As Ga P Ga As Ga P Ga As Ga P Ga As Ga P Ga As Ga P Ga As Ga P Ga As Ga P Ga As Ga P Ga As Ga P Ga As Ga P Ga As Ga P Ga As Ga P Ga As Ga P Ga As Ga P Ga As Ga P Ga As Ga P Ga As Ga P Ga As Ga P Ga As Ga P Ga As Ga P Mg As Sr As Mg Mg As Sr As Mg Mg As Sr As Mg Mg As Sr As Mg Mg As Sr As Mg Mg As Sr As Mg Mg As Sr As Mg Mg As Sr As Mg Mg As Sr As Mg Mg As Sr As Mg Mg As Sr As Mg Mg As Sr As Mg Mg As Sr As Mg Mg As Sr As Mg Mg As Sr As Mg", "substrate_atoms": 96, "positions_from_the_learned_potential_A": [[-5.87, -1.01, 7.65], [-7.82, -5.39, 6.91], [-7.82, -4.13, 9.03], [-5.86, -2.78, 9.18], [-5.86, -1.41, 11.13], [-7.82, -5.52, 11.07], [-7.82, -4.12, 13.06], [-5.87, -2.78, 13.06], [-5.87, -1.44, 15.02], [-7.82, -5.56, 15.02], [-7.82, -4.12, 16.97], [-5.87, -2.78, 16.97], [-5.87, -1.44, 18.93], [-7.82, -5.56, 18.93], [-7.82, -4.12, 20.88], [-5.87, -2.78, 20.88], [-5.87, -1.44, 22.84], [-7.82, -5.56, 22.84], [-7.83, -4.17, 24.86], [-5.87, -2.82, 24.76], [-5.89, -1.46, 26.68], [-7.86, -5.52, 26.92], [-7.87, -3.79, 28.85], [-5.81, -2.76, 28.59], [-1.96, -1.01, 7.65], [-3.91, -5.39, 6.91], [-3.91, -4.13, 9.03], [-1.95, -2.78, 9.18], [-1.95, -1.41, 11.13], [-3.91, -5.52, 11.07], [-3.91, -4.12, 13.06], [-1.96, -2.78, 13.06], [-1.96, -1.44, 15.02], [-3.91, -5.56, 15.02], [-3.91, -4.12, 16.97], [-1.96, -2.78, 16.97], [-1.96, -1.44, 18.93], [-3.91, -5.56, 18.93], [-3.91, -4.12, 20.88], [-1.96, -2.78, 20.88], [-1.96, -1.44, 22.84], [-3.91, -5.56, 22.84], [-3.9, -4.14, 24.82], [-1.95, -2.8, 24.76], [-1.96, -1.47, 26.69], [-3.88, -5.61, 26.78], [-3.93, -4.21, 28.77], [-2.08, -2.67, 28.65], [-5.87, -6.57, 7.65], [-7.82, -10.95, 6.91], [-7.82, -9.69, 9.03], [-5.86, -8.34, 9.18], [-5.86, -6.97, 11.13], [-7.82, -11.08, 11.07], [-7.82, -9.68, 13.06], [-5.87, -8.34, 13.06], [-5.87, -7.0, 15.02], [-3.91, 0.0, 15.02], [-7.82, -9.68, 16.97], [-5.87, -8.34, 16.97], [-5.87, -7.0, 18.93], [-3.91, 0.0, 18.93], [-7.82, -9.68, 20.88], [-5.87, -8.34, 20.88], [-5.87, -7.0, 22.84], [-3.91, 0.0, 22.84], [-7.82, -9.66, 24.75], [-5.87, -8.33, 24.76], [-5.9, -6.92, 26.66], [-3.93, -0.05, 26.67], [-7.84, -9.41, 28.24], [-5.86, -8.31, 28.54], [-9.78, -6.57, 7.65], [-3.91, -10.95, 6.91], [-3.91, -9.69, 9.03], [-9.78, -8.34, 9.18], [-9.78, -6.97, 11.13], [-3.91, -11.08, 11.07], [-3.91, -9.68, 13.06], [-9.78, -8.34, 13.06], [-9.78, -7.0, 15.02], [0.0, 0.0, 15.02], [-3.91, -9.68, 16.97], [-9.78, -8.34, 16.97], [-9.78, -7.0, 18.93], [0.0, 0.0, 18.93], [-3.91, -9.68, 20.88], [-9.78, -8.34, 20.88], [-9.78, -7.0, 22.84], [0.0, 0.0, 22.84], [-3.92, -9.71, 24.85], [-9.79, -8.36, 24.77], [-9.75, -7.03, 26.71], [-7.83, -0.02, 26.85], [-3.92, -9.63, 28.82], [-9.77, -8.23, 28.79], [-4.1, -10.01, 50.69], [-5.42, -7.79, 50.13], [-2.8, -7.79, 48.15], [-4.1, -10.01, 46.26], [-5.41, -7.79, 45.46], [-4.1, -10.01, 43.56], [-5.41, -7.79, 42.77], [-2.8, -7.79, 40.85], [-4.1, -10.01, 38.94], [-5.41, -7.79, 38.14], [-4.1, -10.01, 36.25], [-5.39, -7.78, 35.45], [-2.8, -7.78, 33.59], [-4.12, -10.1, 31.35], [-5.61, -7.63, 30.9], [-4.1, -1.11, 50.69], [-9.33, -10.01, 50.13], [-6.71, -10.01, 48.15], [-4.1, -1.12, 46.26], [-9.33, -10.01, 45.46], [-4.1, -1.11, 43.56], [-9.32, -10.01, 42.77], [-6.71, -10.01, 40.85], [-4.1, -1.12, 38.94], [-9.33, -10.01, 38.14], [-4.1, -1.11, 36.25], [-9.34, -10.01, 35.46], [-6.68, -10.04, 33.6], [-4.11, -1.01, 31.85], [-9.25, -9.93, 31.03], [-4.1, -5.56, 50.69], [-5.42, -3.34, 50.13], [-2.8, -3.34, 48.15], [-4.1, -5.56, 46.26], [-5.41, -3.34, 45.46], [-4.1, -5.56, 43.56], [-5.41, -3.34, 42.77], [-2.8, -3.34, 40.85], [-4.1, -5.56, 38.94], [-5.41, -3.34, 38.14], [-4.1, -5.56, 36.25], [-5.41, -3.34, 35.44], [-2.81, -3.37, 33.48], [-4.08, -5.41, 31.18], [-5.49, -3.04, 31.01], [-8.02, -3.34, 50.69], [-1.5, -1.12, 50.13], [-6.71, -1.12, 48.15], [-8.01, -3.34, 46.26], [-1.5, -1.12, 45.46], [-8.01, -3.34, 43.56], [-1.5, -1.11, 42.77], [-6.71, -1.12, 40.85], [-8.01, -3.34, 38.94], [-1.5, -1.12, 38.14], [-8.01, -3.34, 36.25], [-1.49, -1.13, 35.45], [-6.73, -1.09, 33.55], [-8.06, -3.62, 31.51], [-1.68, -1.3, 30.77], [-8.02, -7.79, 50.69], [-9.33, -5.56, 50.13], [-6.71, -5.56, 48.15], [-8.01, -7.79, 46.26], [-9.33, -5.57, 45.46], [-8.01, -7.79, 43.56], [-9.32, -5.56, 42.77], [-6.71, -5.57, 40.85], [-8.01, -7.79, 38.94], [-9.33, -5.57, 38.14], [-8.01, -7.79, 36.25], [-9.34, -5.55, 35.46], [-6.75, -5.54, 33.58], [-8.0, -7.82, 32.05], [-9.33, -6.06, 30.7]], "relaxed_positions_A": [[-5.87, -1.01, 7.65], [-7.82, -5.39, 6.91], [-7.82, -4.13, 9.03], [-5.86, -2.78, 9.18], [-5.86, -1.41, 11.13], [-7.82, -5.52, 11.07], [-7.82, -4.12, 13.06], [-5.87, -2.78, 13.06], [-5.87, -1.44, 15.02], [-7.82, -5.56, 15.02], [-7.82, -4.12, 16.97], [-5.87, -2.78, 16.97], [-5.87, -1.44, 18.93], [-7.82, -5.56, 18.93], [-7.82, -4.12, 20.88], [-5.87, -2.78, 20.88], [-5.87, -1.44, 22.84], [-7.82, -5.56, 22.84], [-7.84, -4.16, 24.86], [-5.88, -2.81, 24.76], [-5.89, -1.46, 26.68], [-7.86, -5.51, 26.93], [-7.88, -3.78, 28.87], [-5.81, -2.76, 28.59], [-1.96, -1.01, 7.65], [-3.91, -5.39, 6.91], [-3.91, -4.13, 9.03], [-1.95, -2.78, 9.18], [-1.95, -1.41, 11.13], [-3.91, -5.52, 11.07], [-3.91, -4.12, 13.06], [-1.96, -2.78, 13.06], [-1.96, -1.44, 15.02], [-3.91, -5.56, 15.02], [-3.91, -4.12, 16.97], [-1.96, -2.78, 16.97], [-1.96, -1.44, 18.93], [-3.91, -5.56, 18.93], [-3.91, -4.12, 20.88], [-1.96, -2.78, 20.88], [-1.96, -1.44, 22.84], [-3.91, -5.56, 22.84], [-3.9, -4.13, 24.82], [-1.95, -2.79, 24.76], [-1.97, -1.46, 26.7], [-3.88, -5.6, 26.79], [-3.93, -4.22, 28.79], [-2.09, -2.67, 28.66], [-5.87, -6.57, 7.65], [-7.82, -10.95, 6.91], [-7.82, -9.69, 9.03], [-5.86, -8.34, 9.18], [-5.86, -6.97, 11.13], [-7.82, -11.08, 11.07], [-7.82, -9.68, 13.06], [-5.87, -8.34, 13.06], [-5.87, -7.0, 15.02], [-3.91, 0.0, 15.02], [-7.82, -9.68, 16.97], [-5.87, -8.34, 16.97], [-5.87, -7.0, 18.93], [-3.91, 0.0, 18.93], [-7.82, -9.68, 20.88], [-5.87, -8.34, 20.88], [-5.87, -7.0, 22.84], [-3.91, 0.0, 22.84], [-7.82, -9.66, 24.76], [-5.87, -8.33, 24.77], [-5.89, -6.92, 26.67], [-3.94, -0.03, 26.68], [-7.84, -9.39, 28.26], [-5.85, -8.3, 28.55], [-9.78, -6.57, 7.65], [-3.91, -10.95, 6.91], [-3.91, -9.69, 9.03], [-9.78, -8.34, 9.18], [-9.78, -6.97, 11.13], [-3.91, -11.08, 11.07], [-3.91, -9.68, 13.06], [-9.78, -8.34, 13.06], [-9.78, -7.0, 15.02], [0.0, 0.0, 15.02], [-3.91, -9.68, 16.97], [-9.78, -8.34, 16.97], [-9.78, -7.0, 18.93], [0.0, 0.0, 18.93], [-3.91, -9.68, 20.88], [-9.78, -8.34, 20.88], [-9.78, -7.0, 22.84], [0.0, 0.0, 22.84], [-3.93, -9.71, 24.85], [-9.79, -8.36, 24.77], [-9.74, -7.03, 26.7], [-7.82, -0.02, 26.86], [-3.92, -9.62, 28.83], [-9.78, -8.21, 28.79], [-4.1, -10.01, 50.71], [-5.41, -7.79, 50.16], [-2.79, -7.79, 48.18], [-4.1, -10.01, 46.28], [-5.41, -7.79, 45.48], [-4.1, -10.01, 43.59], [-5.41, -7.79, 42.79], [-2.8, -7.79, 40.88], [-4.1, -10.01, 38.97], [-5.41, -7.79, 38.17], [-4.1, -10.01, 36.27], [-5.38, -7.78, 35.47], [-2.79, -7.78, 33.6], [-4.12, -10.1, 31.35], [-5.61, -7.62, 30.89], [-4.1, -1.11, 50.71], [-9.33, -10.01, 50.16], [-6.71, -10.01, 48.18], [-4.1, -1.12, 46.28], [-9.32, -10.01, 45.48], [-4.1, -1.11, 43.59], [-9.32, -10.01, 42.79], [-6.71, -10.01, 40.88], [-4.1, -1.12, 38.97], [-9.32, -10.01, 38.17], [-4.1, -1.11, 36.27], [-9.34, -10.01, 35.49], [-6.67, -10.03, 33.61], [-4.1, -1.01, 31.87], [-9.24, -9.94, 31.03], [-4.1, -5.56, 50.71], [-5.41, -3.34, 50.16], [-2.79, -3.34, 48.18], [-4.1, -5.56, 46.28], [-5.41, -3.34, 45.48], [-4.1, -5.56, 43.59], [-5.41, -3.34, 42.79], [-2.8, -3.34, 40.88], [-4.1, -5.56, 38.97], [-5.41, -3.34, 38.17], [-4.1, -5.56, 36.27], [-5.41, -3.34, 35.46], [-2.8, -3.37, 33.49], [-4.07, -5.4, 31.18], [-5.49, -3.03, 31.01], [-8.01, -3.34, 50.71], [-1.5, -1.12, 50.16], [-6.71, -1.12, 48.18], [-8.01, -3.34, 46.28], [-1.5, -1.12, 45.48], [-8.01, -3.34, 43.59], [-1.5, -1.11, 42.79], [-6.71, -1.12, 40.88], [-8.01, -3.34, 38.97], [-1.5, -1.12, 38.17], [-8.01, -3.34, 36.27], [-1.48, -1.13, 35.47], [-6.73, -1.09, 33.57], [-8.06, -3.61, 31.52], [-1.68, -1.29, 30.76], [-8.01, -7.79, 50.71], [-9.33, -5.56, 50.16], [-6.71, -5.56, 48.18], [-8.01, -7.79, 46.28], [-9.32, -5.57, 45.48], [-8.01, -7.79, 43.59], [-9.32, -5.56, 42.79], [-6.71, -5.57, 40.88], [-8.01, -7.79, 38.97], [-9.32, -5.57, 38.17], [-8.01, -7.79, 36.27], [-9.34, -5.55, 35.48], [-6.75, -5.55, 33.59], [-7.99, -7.83, 32.04], [-9.33, -6.09, 30.66]], "largest_force_eV_per_A": 0.022}, "run_times": ["structure search with the learned potential PET-MAD and D3 (171 atoms): 407 s on 16 vCPUs (AMD EPYC).", "r²SCAN+rVV10 potentials and edges of a bulk crystal in our DFT code, 2 runs (4 to 5 atoms): 5 to 7 s each on 16 vCPUs (AMD EPYC, Intel Xeon).", "HSE06 band edges of a bulk crystal in our DFT code, 2 runs (4 to 5 atoms): 6 to 12 s each on 16 vCPUs (AMD EPYC).", "r²SCAN+rVV10 relaxation of a slab in our DFT code, 5 runs (75 to 171 atoms): 21 to 327 s each on 16 vCPUs (AMD EPYC, Intel Xeon).", "r²SCAN+rVV10 single point of a slab in our DFT code, 5 runs (75 to 171 atoms): 56 to 366 s each on 16 vCPUs (Intel Xeon)."]}